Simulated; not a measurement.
{"reaction": "Hf(CH3)I3 + Al(CH3)3 → Hf(CH3)2I2 + Al(CH3)2I", "what": "Exchange of ligands in the gas: I on Hf changes places with CH3 on the Al of Al(CH3)3.", "about": "One reaction of two uncharged molecules in the gas. The first is a precursor for atomic layer or chemical vapour deposition, a fragment of one or the product of its earlier exchanges, and the other a co-reactant, etchant, by-product or radical that it may meet. Such reactions run where doses overlap, and are only analogues of those on a surface. The reaction was listed by rule, so the same pair may react faster in another way, and its molecules may never have been made. Each is taken as a monomer, though some, such as BH3 and many of Al's, dimerise. Formulas show which atoms are joined, and no multiple bonds.", "method": {"program": "PySCF 2.15.1, in Gaussian basis sets with density fitting. Elements beyond Kr have scalar-relativistic core potentials, and lighter ones no relativity.", "search": "The learned potential OrbMol-v2 searched each molecule's shapes, conformers and spins. It sought the path from random guesses with the bonds half made, and by drawing the free molecules together, and followed each saddle down on both sides. Isomers of one complex are taken to interconvert freely.", "structures": "The lowest few forms of each molecule and the lowest path's saddles were relaxed in ωB97X-D3(BJ), in def2-TZVP with def2-SVP on C and H. So were that path's intermediates, and the reactants' complex and the deepest one where the potential binds them by over 34 kJ/mol, in one whole spin. That functional also gave the harmonic vibrations (by finite differences), the dipoles, the Mayer bond orders and the Hirshfeld charges, whose free atoms are spherical, spin-restricted Hartree–Fock ones.", "energies": "Single points on those structures in def2-TZVPD, with no counterpoise correction. ωB97M-V is the main method, and each molecule has the spin that is lowest in it. Open shells are unrestricted, and so is a singlet saddle, pair's complex or molecule with a partly filled d shell, where ωB97X-D3(BJ) finds that lower. Those states were tested for stability only in that functional, from which the others start. The d⁰ molecules of Cr, Ru and Os were tested too, unless a doubt says otherwise, but are taken as open shells only where all four functionals prefer that by 8 kJ/mol or more, since exact exchange favours it. Other singlet molecules are restricted and untested. r²SCAN has no exact exchange, and usually puts barriers too low. Spin–orbit coupling is left out, but for the levels of free O, OH and halogen atoms, which are from separate first-order PBE0 runs in our DFT code.", "CCSD(T)": "On restricted Hartree–Fock orbitals with a frozen core, in def2-TZVPP, plus MP2's change on going to def2-QZVPP. It isn't extrapolated to a complete basis. Transition metals' outer s and p shells, and the d shells of Ga to Br and In to I, are correlated in these valence bases with no counterpoise correction, which overbinds their saddles and complexes (by up to 26 kJ/mol, or 39%, in a few tests in MP2).", "thermal_terms": "Ideal gases at 1 bar, of rigid rotors with unscaled harmonic vibrations, each in one conformer. The entropy of modes under about 100 cm⁻¹ is damped by Grimme's formula. All the methods share these terms.", "rates": "Transition-state theory from the free reactants over each saddle, with Eckart's tunnelling. That is in series with their meeting, as hard spheres 5 Å across, and with the products' parting, by detailed balance with such a meeting (or for a single product, with its falling apart at kT/h). They're forward rates, in the limit of high pressure, with any complex in a steady state. An error of 10 kJ/mol changes one eightfold at 300 °C. The shared entropies' error can be tenfold too, and isn't in the spread."}, "known_errors": ["Against measurements on small molecules, ωB97M-V missed three of our five marks. Its reaction enthalpies are off by 7 kJ/mol on average (8%) in 27 cases with no transition metal, which passed, and by 20 (24%) in 14 with one, which missed. Its 16 rates of abstraction are off threefold on average, which passed. Its 12 other rates are off twentyfold, and their changes between like cases by 106%, which missed. The worst are its only two of transition metals: Ti(NMe2)4 with NH3 is ten million times too slow, for no known reason, and Fe(CO)4 with H2, which changes spin, 20,000 times too fast. Its 20 activation energies are off by 7 kJ/mol (42%), which missed. In that order CCSD(T), which lacks that Ti case, is off by 6%, 16%, elevenfold, eightfold and 21%. Four more cases have no calculated rate. Nearly all the rates are of silanes and germanes, and none is of Mo, W, Ru, Rh or Ir, nor of an exchange between centres, a silylation, an addition to an oxo or a transfer of O.", "In 47 random cases with a rate, most of them small, a separate search from other random starts gave one over ten times higher in 1 (2%), by 300,000 times, and over ten times lower in 2.", "DFT refines only the potential's lowest saddle for a stage, unless that fails. "], "molecules": {"Hf(CH3)I3": {"spin": "singlet", "reacting_bonds": ["Hf–I 2.66 Å, order 1.20"], "charges_e": ["Hf +0.49"], "dipole_D": 1.0, "symmetry_number": 3}, "Al(CH3)3": {"spin": "singlet", "reacting_bonds": ["Al–C 1.96 Å, order 1.05"], "dipole_D": 0.01, "symmetry_number": 6}, "Hf(CH3)2I2": {"spin": "singlet", "reacting_bonds": ["Hf–C 2.18 Å, order 1.09"], "charges_e": ["Hf +0.60"], "dipole_D": 1.49, "symmetry_number": 2}, "Al(CH3)2I": {"spin": "singlet", "reacting_bonds": ["Al–I 2.47 Å, order 1.13"], "charges_e": ["Al +0.53"], "dipole_D": 2.25, "symmetry_number": 2}}, "reaction_enthalpy_at_298_K_kJ_mol": {"ωB97M-V": 18.5, "PW6B95-D3(BJ)": 24.6, "PBE0-D3(BJ)": 20.8, "r²SCAN-D4": 20.4, "CCSD(T)": 24.3, "range": "6.1 kJ/mol, 28% of their mean size", "signs": "agree"}, "of_which_zero_point_kJ_mol": -1.6, "reaction_entropy_at_298_K_J_mol_K": 21.7, "ωB97M-V_reaction_free_energy_at_1_bar_kJ_mol": {"100 °C": 10.2, "200 °C": 7.6, "300 °C": 4.9, "400 °C": 2.2}, "paths": [{"whole_spin": "singlet", "tries": 64, "path": "The lowest found. A lower one may exist.", "stages": [{"no_barrier": "On the potential the free reactants can fall together into the products' complex with no barrier. ωB97X-D3(BJ) single points at 22 places on that approach, from +5 to -107 kJ/mol over those molecules in their lowest spins, show none over 4 kJ/mol, though one between two of them wouldn't show, and that functional and basis tend to bind more than ωB97M-V does."}], "lowest_complexes_found": [{"what": "the reactants' complex", "enthalpy_over_the_free_reactants_at_298_K_kJ_mol": {"ωB97M-V": -74.0, "PW6B95-D3(BJ)": -88.8, "PBE0-D3(BJ)": -81.8, "r²SCAN-D4": -70.2, "range": "18.6 kJ/mol, 24% of their mean size", "signs": "agree"}, "entropy_at_298_K_J_mol_K": -217.9, "parting": ["Hf–I 2.69 Å, order 1.26", "Al–C 2.04 Å, order 0.71"], "forming": ["Hf–C 2.53 Å, order 0.48", "Al–I 4.51 Å, order 0.00"], "other_bonds_between_the_two": ["Hf–Al 2.63 Å, order 0.27", "Hf–C 2.53 Å, order 0.48", "C–Al 2.03 Å, order 0.71"], "charge_on_the_first_reactants_atoms_e": -0.11}, {"what": "the products' complex", "enthalpy_over_the_free_reactants_at_298_K_kJ_mol": {"ωB97M-V": -59.1, "PW6B95-D3(BJ)": -69.2, "PBE0-D3(BJ)": -62.0, "r²SCAN-D4": -48.8, "range": "20.4 kJ/mol, 34% of their mean size", "signs": "agree"}, "entropy_at_298_K_J_mol_K": -194.3, "parting": ["Hf–I 2.92 Å, order 0.60", "Al–C 2.01 Å, order 0.82"], "forming": ["Hf–C 2.62 Å, order 0.37", "Al–I 2.61 Å, order 0.64"], "other_bonds_between_the_two": ["Hf–Al 2.81 Å, order 0.18", "Hf–C 2.61 Å, order 0.36"], "charge_on_the_first_reactants_atoms_e": -0.07}]}], "rates": {"no_saddle": "The methods enter only by the reaction's free energy, so their agreement says nothing of the rate's error.", "°C": [100, 200, 300, 400], "log10_rate_constant_cm3_per_molecule_and_s": {"ωB97M-V": [-11.2, -10.5, -10.2, -9.9], "PW6B95-D3(BJ)": [-12.0, -11.2, -10.6, -10.3], "PBE0-D3(BJ)": [-11.5, -10.8, -10.3, -10.0], "r²SCAN-D4": [-11.4, -10.7, -10.3, -10.0], "CCSD(T)": [-11.9, -11.1, -10.6, -10.3], "range": [0.8, 0.7, 0.4, 0.4]}, "ωB97M-V_log10_chance_per_collision": [-1.6, -1.0, -0.7, -0.5], "ωB97M-V_limited_at_300_°C_by": "the products' parting, so this is only a ceiling, and the need to line up can make the real rate far lower"}, "run_times": ["search over shapes, conformers and spins, with the learned potential OrbMol-v2, 4 runs (8 to 13 atoms): 15 to 26 s each on 4 vCPUs (AMD EPYC, Intel Xeon).", "ωB97X-D3(BJ) relaxations and vibrations, and single points in four functionals, in PySCF, 2 runs (8 to 11 atoms): 419 to 455 s each on 8 vCPUs (AMD EPYC).", "ωB97X-D3(BJ) relaxations and vibrations, and single points in four functionals, in PySCF, 2 runs (10 to 13 atoms): 277 to 320 s each on 4 vCPUs (AMD EPYC).", "search for a reaction's path, with the learned potential OrbMol-v2 (21 atoms): 638 s on 16 vCPUs (AMD EPYC).", "ωB97X-D3(BJ) single points along a path, in PySCF (21 atoms): 640 s on 16 vCPUs (AMD EPYC).", "ωB97X-D3(BJ) relaxation of a complex, its vibrations, and single points in four functionals, in PySCF, 2 runs (21 atoms): 3,877 to 4,978 s each on 16 vCPUs (AMD EPYC, Intel Xeon).", "CCSD(T) in a triple-zeta basis, and MP2 in that and a quadruple-zeta one, in PySCF, 2 runs (8 to 11 atoms): 1,436 to 2,542 s each on 16 vCPUs (Intel Xeon).", "CCSD(T) in a triple-zeta basis, and MP2 in that and a quadruple-zeta one, in PySCF, 2 runs (10 to 13 atoms): 258 to 398 s each on 8 vCPUs (AMD EPYC)."]}